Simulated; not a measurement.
{"property": "nucleation of a metal on a surface: a small cluster, flat against heaped", "metal": "Mn", "atoms": 6, "substrate": "monolayer h-BN", "series": ["Mn clusters on monolayer h-BN, by the number of atoms", "Clusters of 6 atoms on monolayer h-BN, by the metal", "Clusters of 6 Mn atoms, by the substrate"], "slab": "It's one free-standing layer. Its cell has 50 atoms.", "method": "Plane-wave PAW DFT, with a dipole correction, a 2×2 k-mesh and 0.03 eV of Gaussian smearing, from which the energies are extrapolated to none. r²SCAN+rVV10 (cutoff 510 eV) chose the structures. PBEsol (510 eV) and rev-vdW-DF2 (510 eV) relaxed those again wherever they give a value, with no wider search. Each of these has its own lattice constant. HSE06+D3(BJ) (510 eV) gives single points on r²SCAN+rVV10's structures. In the DFT code each final energy had a search for lower electronic states with collinear spins, which doesn't try every magnetic order. There is no spin–orbit, zero-point or thermal term, and no vibrations were calculated. The free atom is in each method's lowest state, which needn't be the real atom's.", "search": "The learned potentials PET-MAD-S v1.6.0 and PET-OMat-S v1.0.0 (with D3) and a third one relaxed 490 random, grown and altered starts, and any that split or came within 4.3 Å of its periodic image was dropped. r²SCAN+rVV10 at 450 eV on a 1×1 k-mesh shifted off Γ began to relax 22 of their low structures, and went on with 8, of which 4 had the full settings. A potential also chose some of the relaxations' steps, but every structure here ends on DFT's own forces (at most 0.06 eV/Å, or 0.08 in the other relaxed methods).", "definitions": "A cluster is heaped if an atom sits on top of others, or stands over 1.2 Å above one and clearly further from the slab, so an upright one counts. Any other is called flat, and can be tilted, puckered or even three-dimensional. Either may be a saddle. One under which a bond of the slab has parted counts apart, as reacted. Reactions, alloying and defects weren't searched for. But for their difference, the energies are of the lower of flat and heaped, and a positive binding is a gain.", "known_errors": "This method missed our own marks against measurements. In r²SCAN+rVV10, dimers' binding on metals had a median error of 47% (0.09 eV; always guessing the measured median gives 34%), too strong in 6 of 14, with the right sign in 10 of 11 changes over 0.1 eV. Lone atoms' binding, nearly all on metals, had a median error of 26% (0.53 eV; always guessing the measured median gives 15%), too strong in 21 of 26, with the right sign in 48 of 62 changes over 0.1 eV. Whether the flat cluster of six is the lower gave the observed wetting in 50 of 59 pairs, and wrongly said 'wets' in 9 and 'does not wet' in 0, while guessing that metals alone are wetted gets 50. No nitride, silica or passivated face was among these. A search of twice the effort from another seed, on 25 random pairs of this sort, ended over 0.1 eV lower for 8 of 129 structures and as much higher for 1 (by at most 1.2 eV, or 11% of that one's binding against free atoms). It found 6 forms that the first hadn't, and missed 3. With a denser mesh (and a metal one layer thicker) or a wider sheet, the binding per atom of 12 clusters of four against free atoms moved by at most 0.09 eV (2%). Heaped less flat moved by at most 0.11 eV (10% of its mean size), but for one case whose new search missed the lowest heap, by 2.0 eV.", "doubts": ["Some of these results are doubtful; see the notes after them."], "energies_eV": {"heaped less flat, for the whole cluster (positive if flat is lower)": {"r²SCAN+rVV10": -2.02, "HSE06+D3(BJ)": -0.98}, "binding per atom, against lone adatoms": {"r²SCAN+rVV10": 1.37, "PBEsol": 2.02, "rev-vdW-DF2": 1.54, "HSE06+D3(BJ)": 0.69}, "binding of the last atom, against a lone adatom": {"r²SCAN+rVV10": 2.2, "PBEsol": 2.94, "rev-vdW-DF2": 2.58}, "binding per atom, against free atoms": {"r²SCAN+rVV10": 1.54, "PBEsol": 2.1, "rev-vdW-DF2": 1.7, "HSE06+D3(BJ)": 1.0}, "binding against two clusters, of 4 and 2 atoms": {"r²SCAN+rVV10": 3.43, "PBEsol": 5.1, "rev-vdW-DF2": 4.69, "HSE06+D3(BJ)": 2.23}, "binding against two clusters, of 3 and 3 atoms": {"r²SCAN+rVV10": 4.09, "PBEsol": 5.9, "rev-vdW-DF2": 5.16}}, "agreement_on_the_sign": {"heaped less flat, for the whole cluster (positive if flat is lower)": "all 2 methods agree", "binding per atom, against lone adatoms": "all 4 methods agree"}, "changes_of_form": ["In PBEsol the flat cluster became heaped.", "In rev-vdW-DF2 the flat cluster became heaped."], "structures_in_r²SCAN+rVV10": {"surface_cell_ang": [[12.5, 0.0], [6.25, 10.82]], "flat": {"shape": "planar", "raised_atoms": 0, "distances_between_neighbours_ang": [2.63, 2.63, 2.63, 2.63, 2.64, 2.64, 2.71, 2.71, 2.71], "each_atom's_nearest_in_the_slab_ang": ["N 3.68", "B 3.61", "N 3.41", "B 3.70", "N 3.08, B 3.34, B 3.43, B 3.50", "B 3.38"], "heights_over_the_clean_slab's_highest_atom_but_H_ang": [3.56, 3.52, 3.27, 3.52, 3.1, 3.28], "largest_move_of_a_slab_atom_but_H_ang": 0.09, "bader_charge_e": 0.19, "atoms'_Hirshfeld_moments_muB": [4.7, 4.7, -4.7, 4.7, -4.7, -4.7], "moment_of_the_cell_muB": 0.0, "highest_filled_and_lowest_empty_level_on_the_mesh_from_the_vacuum_eV": [-3.81, -3.37], "binding_within_the_cluster_lifted_off_and_frozen_eV": 6.31, "binding_of_that_frozen_cluster_to_the_slab_eV": 0.89, "distance_to_its_periodic_image_ang": 7.9, "atoms_from_its_middle_ang": ["Mn 0.78 1.36 0.19", "Mn 0.78 -1.36 0.15", "Mn 3.02 0.00 -0.11", "Mn -1.56 -0.01 0.15", "Mn -1.50 -2.60 -0.28", "Mn -1.52 2.61 -0.10"], "nearest_slab_atoms_ang": ["N -1.41 -2.48 -3.35", "B -2.66 -3.21 -3.35", "B -1.41 3.29 -3.41", "N 2.34 -0.32 -3.44", "B -0.16 -3.21 -3.37", "N -1.41 1.85 -3.44", "B 3.59 -1.04 -3.39", "B -1.41 -1.04 -3.41", "B 2.34 1.13 -3.42"]}, "heaped": {"shape": "three-dimensional", "raised_atoms": 3, "distances_between_neighbours_ang": [2.51, 2.51, 2.56, 2.56, 2.57, 2.57, 2.57, 2.57, 2.67, 2.68, 2.68, 2.7], "each_atom's_nearest_in_the_slab_ang": ["N 2.21, B 2.37", "B 4.27", "B 4.19", "N 2.19, B 2.42", "B 4.27", "N 2.19, B 2.42"], "heights_over_the_clean_slab's_highest_atom_but_H_ang": [2.56, 4.64, 4.54, 2.53, 4.64, 2.53], "largest_move_of_a_slab_atom_but_H_ang": 0.65, "bader_charge_e": 0.64, "atoms'_Hirshfeld_moments_muB": [3.7, -4.6, -4.6, 3.9, -4.6, 3.9], "moment_of_the_cell_muB": -2.0, "highest_filled_and_lowest_empty_level_on_the_mesh_from_the_vacuum_eV": [-3.68, -3.02], "binding_within_the_cluster_lifted_off_and_frozen_eV": 7.61, "binding_of_that_frozen_cluster_to_the_slab_eV": 1.61, "distance_to_its_periodic_image_ang": 9.8, "atoms_from_its_middle_ang": ["Mn -1.23 0.71 -1.02", "Mn -1.33 -0.77 1.07", "Mn 1.35 -0.78 0.96", "Mn 1.28 0.82 -1.04", "Mn 0.00 1.54 1.07", "Mn -0.07 -1.52 -1.04"], "nearest_slab_atoms_ang": ["N 1.28 0.74 -3.23", "N 0.00 -1.48 -3.23", "N -1.28 0.74 -3.23", "B 0.00 0.00 -2.92", "B -1.26 -2.18 -3.46", "B 1.26 2.18 -3.46", "B 1.26 -2.18 -3.45", "B 2.52 0.00 -3.45", "B -2.51 0.00 -3.45", "B -1.26 2.18 -3.45"]}}, "states_in_HSE06+D3(BJ)": {"flat": {"moment_of_the_cell_muB": 2.0, "highest_filled_and_lowest_empty_level_on_the_mesh_from_the_vacuum_eV": [-3.79, -3.23]}, "heaped": {"moment_of_the_cell_muB": -2.0, "highest_filled_and_lowest_empty_level_on_the_mesh_from_the_vacuum_eV": [-3.7, -2.52]}, "clean slab": {"band_edges_from_the_vacuum_on_a_3x3_mesh_through_Gamma_eV": [-6.57, -0.9]}, "D3's_part_of_heaped_less_flat_which_can_jump_with_coordination_eV": 0.02}, "lone_adatom": {"binding_against_the_free_atom_eV": {"r²SCAN+rVV10": 0.17, "PBEsol": 0.08, "rev-vdW-DF2": 0.16, "HSE06+D3(BJ)": 0.32}, "in_r²SCAN+rVV10": {"each_atom's_nearest_in_the_slab_ang": ["B 3.67"], "heights_over_the_clean_slab's_highest_atom_but_H_ang": [3.43], "largest_move_of_a_slab_atom_but_H_ang": 0.02, "bader_charge_e": 0.05, "atoms'_Hirshfeld_moments_muB": [5.0], "moment_of_the_cell_muB": 5.0, "highest_filled_and_lowest_empty_level_on_the_mesh_from_the_vacuum_eV": [-4.49, -2.7]}}, "free_atom's_unpaired_electrons": {"r²SCAN+rVV10": 5.0, "PBEsol": 5.0, "rev-vdW-DF2": 5.0, "HSE06+D3(BJ)": 5.0}, "clean_slab_in_r²SCAN+rVV10": {"band_edges_from_the_vacuum_on_a_3x3_mesh_through_Gamma_eV": [-6.04, -0.84]}, "other_runs": "Those of the lone adatom, the clean slab and the other references are in this pair's record of two atoms, and each smaller cluster's in its own.", "notes_on_the_results": {"doubts": ["The program questioned the state or energy of the flat cluster of 5 in PBEsol (unconfirmed_state) and the flat cluster in HSE06+D3(BJ) (changed_filling)."]}, "run_times": ["relaxations with a learned potential, and not DFT, 5 runs (56 atoms): 1 to 24 s each on one shared H100.", "search for a cluster's structures on the learned potential PET-MAD-S v1.6.0 (56 atoms): 307 s on 8 vCPUs (Intel Xeon).", "search for a cluster's structures on the learned potential PET-OMat-S v1.0.0 (56 atoms): 208 s on 8 vCPUs (Intel Xeon).", "r²SCAN+rVV10 points of a first look at a cluster, in the DFT code, 9 runs (56 atoms): 93 to 379 s each on 8 vCPUs (AMD EPYC, AMD EPYC 9755, Intel Xeon).", "r²SCAN+rVV10 points of a first look at a cluster (first steps chosen on PET-MAD-S v1.6.0, corrected to them), in the DFT code, 6 runs (56 atoms): 109 to 386 s each on 8 vCPUs (AMD EPYC, AMD EPYC 9755, Intel Xeon).", "r²SCAN+rVV10 points of a first look at a cluster (first steps chosen on PET-OMat-S v1.0.0, corrected to them), in the DFT code, 7 runs (56 atoms): 78 to 267 s each on 8 vCPUs (AMD EPYC, AMD EPYC 9755).", "r²SCAN+rVV10 points that relax a cluster, in the DFT code, 5 runs (56 atoms): 210 to 650 s each on 8 vCPUs (AMD EPYC, AMD EPYC 9755, Intel Xeon).", "r²SCAN+rVV10 points that relax a cluster (first steps chosen on PET-OMat-S v1.0.0, corrected to them), in the DFT code, 3 runs (56 atoms): 31 to 595 s each on 8 vCPUs (AMD EPYC, Intel Xeon).", "r²SCAN+rVV10 points that relax a cluster, with the search for lower states, in the DFT code, 4 runs (56 atoms): 230 to 1,510 s each on 16 vCPUs (AMD EPYC, Intel Xeon, Intel Xeon 6975P-C).", "PBEsol points that relax a cluster, with the search for lower states, in the DFT code, 3 runs (56 atoms): 260 to 570 s each on 16 vCPUs (AMD EPYC, Intel Xeon, Intel Xeon 6975P-C).", "rev-vdW-DF2 points that relax a cluster, with the search for lower states, in the DFT code, 4 runs (56 atoms): 317 to 694 s each on 16 vCPUs (AMD EPYC, AMD EPYC 9755, Intel Xeon 6975P-C).", "HSE06+D3(BJ) single point of a cluster on its slab, with the search for lower states, in the DFT code, 2 runs (56 atoms): 1,726 to 2,326 s each on 32 vCPUs (AMD EPYC 9755).", "r²SCAN+rVV10 single points of a cluster lifted off its slab, with the search for lower states, in the DFT code, 2 runs (6 atoms): 523 to 568 s each on 8 vCPUs (AMD EPYC 9755)."]}